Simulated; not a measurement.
{"material": "One layer of GaS on one polar layer of α-In₂Se₃-type Ga₂S₃, in both of its polarities", "series": ["One layer of a semiconductor on one of α-In₂Se₃-type Ga₂S₃: the semiconductor, and with it the polar layer's strain changes", "One layer of GaS on one polar layer: the polar layer, and with it that layer's strain changes"], "method": "Plane-wave PAW DFT in VASP, with static nuclei and a dipole correction, for a free-standing stack. It's relaxed in r²SCAN+rVV10 at 480 eV and 12×12 k-points, and again in each of rev-vdW-DF2 and optB86b-vdW, on that method's own lattice. The cell has 1×1 of the semiconductor, on its own lattice, over 1×1 of the polar layer, which is strained to fit it. Their lattices are 0° apart. HSE06-D3(BJ) gives single points on the r²SCAN+rVV10 structures, at 350 eV and 9×9 k-points. Levels are generalised Kohn–Sham ones, on the mesh and the lines of symmetry, or for HSE06 on its mesh and at the main method's edges and valleys. Spin–orbit coupling is left out unless it's named, and starts with spin were tried in r²SCAN+rVV10. Each layer's type of structure is assumed, and it may never have been made in that form. In each polarity, every registry in which the layers share a threefold axis was roughly relaxed in rev-vdW-DF2, with the semiconductor as it is and turned by 60°, and all methods take the lowest. No lower symmetry was tried. The FFT grids are set by hand, so that compared runs share them, and VASP warns wherever one is under its accurate size.", "definitions": "The binding energy is against the layers alone on the same lattice, per area of one interface, and a spacing is between the facing planes of atoms. The potential's step is the electrostatic potential in the vacuum above less that below, and so is positive where the dipole points up. An electron's vacuum level is that much higher below than above. The polarisation is the dipole per area, which is ε₀ times the step. The moved electrons are those that cross the middle of a gap as the layers are put together. A layer's edge is its highest filled or lowest empty state that lies mostly on its atoms, and is null if under 70% of that state does, if it may be a nearly free state, if the filled and empty bands cross, or if none was among the calculated bands.", "known_errors": ["These junctions weren't checked against measurements. The polar layer's strain moves its band edges, and a real junction would have a moiré in its place.", "These methods' gaps, HSE06's included, are usually under a free layer's quasiparticle gap, so they can close the gap, and move charge across it, where a real junction wouldn't."], "layers_from_the_bottom": [{"layer": "α-In₂Se₃-type Ga₂S₃", "structure": "of α-In₂Se₃'s type", "r²SCAN+rVV10": {"own_lattice_constant_A": 3.593, "strain_percent": -0.46, "size_of_its_own_step_V": 1.611}}, {"layer": "GaS", "structure": "of GaSe's type", "r²SCAN+rVV10": {"own_lattice_constant_A": 3.576, "strain_percent": 0.0, "size_of_its_own_step_V": 0.0}}], "polarities": {"its dipole towards the semiconductor, which lies on its fourfold side": {"binding_energy_meV_per_A2": {"r²SCAN+rVV10": 15.75}, "spacing_A": {"r²SCAN+rVV10": 3.19, "rev-vdW-DF2": 3.12, "optB86b-vdW": 3.12}, "potential's_step_V": {"r²SCAN+rVV10": 1.6, "rev-vdW-DF2": 1.417, "optB86b-vdW": 1.433, "HSE06-D3(BJ)": 1.667}, "electrons_moved_up_to_the_semiconductor_1e12_per_cm2": {"r²SCAN+rVV10": [0.03]}, "gap_eV": {"r²SCAN+rVV10": 1.776, "rev-vdW-DF2": 1.462, "rev-vdW-DF2 with spin–orbit coupling": 1.461, "optB86b-vdW": 1.5, "HSE06": 2.227}, "valence_and_conduction_edges_against_the_vacuum_above_eV": {"r²SCAN+rVV10": [-5.528, -3.752], "rev-vdW-DF2": [-5.513, -4.052], "rev-vdW-DF2 with spin–orbit coupling": [-5.512, -4.051], "optB86b-vdW": [-5.461, -3.962], "HSE06": [-5.809, -3.582]}, "their_places": {"r²SCAN+rVV10": ["0.31 of the way from Γ to M, with 100% and 0% on the layers from the bottom", "M, with 11% and 89% on the layers from the bottom"], "rev-vdW-DF2 with spin–orbit coupling": ["0.31 of the way from Γ to M, with 100% and 0% on the layers from the bottom", "Γ, with 32% and 68% on the layers from the bottom"], "HSE06": ["0.31 of the way from Γ to M, with 100% and 0% on the layers from the bottom", "M, with 8% and 92% on the layers from the bottom"]}, "alignment": {"r²SCAN+rVV10": "staggered, with the valence edge on the polar layer and the conduction edge on the semiconductor", "rev-vdW-DF2": "mixed, with the valence edge on the polar layer and the conduction edge on both", "rev-vdW-DF2 with spin–orbit coupling": "mixed, with the valence edge on the polar layer and the conduction edge on both", "optB86b-vdW": "staggered, with the valence edge on the polar layer and the conduction edge on the semiconductor", "HSE06": "staggered, with the valence edge on the polar layer and the conduction edge on the semiconductor"}, "semiconductor's_valence_and_conduction_edges_over_the_polar_layer's_eV": {"r²SCAN+rVV10": [null, null], "rev-vdW-DF2": [null, null], "rev-vdW-DF2 with spin–orbit coupling": [null, null], "optB86b-vdW": [null, null], "HSE06": [null, null]}, "semiconductor's_edges_against_the_vacuum_below_the_polar_layer_eV": {"r²SCAN+rVV10": [null, -5.352], "rev-vdW-DF2": [null, null], "rev-vdW-DF2 with spin–orbit coupling": [null, null], "optB86b-vdW": [null, -5.395], "HSE06": [null, -5.25]}}, "its dipole away from the semiconductor, which lies on its sixfold side": {"binding_energy_meV_per_A2": {"r²SCAN+rVV10": 16.07}, "spacing_A": {"r²SCAN+rVV10": 3.15, "rev-vdW-DF2": 3.07, "optB86b-vdW": 3.08}, "potential's_step_V": {"r²SCAN+rVV10": -1.579, "rev-vdW-DF2": -1.367, "optB86b-vdW": -1.389, "HSE06-D3(BJ)": -1.668}, "electrons_moved_up_to_the_semiconductor_1e12_per_cm2": {"r²SCAN+rVV10": [-0.62]}, "gap_eV": {"r²SCAN+rVV10": 1.455, "rev-vdW-DF2": 1.176, "rev-vdW-DF2 with spin–orbit coupling": 1.174, "optB86b-vdW": 1.225, "HSE06": 1.985}, "valence_and_conduction_edges_against_the_vacuum_above_eV": {"r²SCAN+rVV10": [-6.399, -4.944], "rev-vdW-DF2": [-6.328, -5.152], "rev-vdW-DF2 with spin–orbit coupling": [-6.326, -5.152], "optB86b-vdW": [-6.307, -5.082], "HSE06": [-6.719, -4.734]}, "their_places": {"r²SCAN+rVV10": ["0.25 of the way from Γ to K, with 8% and 92% on the layers from the bottom", "M, with 98% and 2% on the layers from the bottom"], "rev-vdW-DF2 with spin–orbit coupling": ["0.25 of the way from Γ to K, with 12% and 88% on the layers from the bottom", "Γ, with 96% and 4% on the layers from the bottom"], "HSE06": ["0.25 of the way from Γ to K, with 8% and 92% on the layers from the bottom", "M, with 98% and 2% on the layers from the bottom"]}, "alignment": {"r²SCAN+rVV10": "staggered, with the valence edge on the semiconductor and the conduction edge on the polar layer", "rev-vdW-DF2": "staggered, with the valence edge on the semiconductor and the conduction edge on the polar layer", "rev-vdW-DF2 with spin–orbit coupling": "staggered, with the valence edge on the semiconductor and the conduction edge on the polar layer", "optB86b-vdW": "staggered, with the valence edge on the semiconductor and the conduction edge on the polar layer", "HSE06": "staggered, with the valence edge on the semiconductor and the conduction edge on the polar layer"}, "semiconductor's_valence_and_conduction_edges_over_the_polar_layer's_eV": {"r²SCAN+rVV10": [0.711, 1.213], "rev-vdW-DF2": [0.559, null], "rev-vdW-DF2 with spin–orbit coupling": [0.56, null], "optB86b-vdW": [0.55, null], "HSE06": [0.758, 1.169]}, "semiconductor's_edges_against_the_vacuum_below_the_polar_layer_eV": {"r²SCAN+rVV10": [-4.82, -2.151], "rev-vdW-DF2": [-4.962, null], "rev-vdW-DF2 with spin–orbit coupling": [-4.959, null], "optB86b-vdW": [-4.917, null], "HSE06": [-5.051, -1.897]}}}, "changes_as_the_dipole_turns_towards_the_semiconductor": {"energy_meV_per_A2": {"r²SCAN+rVV10": 0.32, "rev-vdW-DF2": 0.69, "optB86b-vdW": 0.57, "HSE06-D3(BJ)": 0.57}, "methods_agree_on_the_lower_polarity": "yes", "potential's_step_V": {"r²SCAN+rVV10": 3.179, "rev-vdW-DF2": 2.784, "optB86b-vdW": 2.822, "HSE06-D3(BJ)": 3.335}, "mean_electrostatic_potential_at_the_semiconductor's_atoms_over_the_polar_layer's_V": {"r²SCAN+rVV10": 1.575, "rev-vdW-DF2": 1.367, "rev-vdW-DF2 with spin–orbit coupling": 1.367, "optB86b-vdW": 1.389, "HSE06": 1.659}}, "r²SCAN+rVV10_structure_with_the_dipole_towards_the_semiconductor": {"cell_A": [[3.0972, -1.7882, 0.0], [3.0972, 1.7882, 0.0], [0.0, 0.0, 28.0]], "fractional_positions": {"S": "0.3333 0.3333 0.2559; 0.6667 0.6667 0.3517; 0.3333 0.3333 0.4673; 0.0000 0.0000 0.5814; 0.0000 0.0000 0.7453", "Ga": "0.0000 0.0000 0.2964; 0.6667 0.6667 0.4298; 0.3333 0.3333 0.6198; 0.3333 0.3333 0.7068"}}, "run_times": ["r²SCAN+rVV10 relaxation in VASP, 5 runs (4 to 5 atoms): 273 to 757 s each on 8 vCPUs (AMD EPYC).", "rev-vdW-DF2 relaxation in VASP, 17 runs (4 to 9 atoms): 151 to 485 s each on 8 vCPUs (AMD EPYC, Intel Xeon).", "r²SCAN+rVV10 relaxation in VASP, 2 runs (9 atoms): 421 to 443 s each on 16 vCPUs (AMD EPYC).", "r²SCAN+rVV10 single point and bands in VASP, 2 runs (9 atoms): 238 to 268 s each on 16 vCPUs (AMD EPYC).", "r²SCAN+rVV10 single points in VASP (4 atoms): 415 s on 8 vCPUs (Intel Xeon).", "rev-vdW-DF2 single point and bands in VASP, 2 runs (9 atoms): 149 to 163 s each on 16 vCPUs (AMD EPYC, Intel Xeon).", "rev-vdW-DF2 single point and bands with spin–orbit coupling in VASP, 2 runs (9 atoms): 317 to 361 s each on 32 vCPUs (AMD EPYC, Intel Xeon).", "rev-vdW-DF2 single points in VASP (4 atoms): 109 s on 8 vCPUs (AMD EPYC).", "optB86b-vdW relaxation in VASP, 5 runs (4 to 9 atoms): 54 to 337 s each on 8 vCPUs (AMD EPYC).", "optB86b-vdW single point and bands in VASP, 2 runs (9 atoms): 110 to 146 s each on 16 vCPUs (AMD EPYC).", "optB86b-vdW single points in VASP (4 atoms): 155 s on 8 vCPUs (AMD EPYC).", "r²SCAN+rVV10 single points with spin in VASP, 2 runs (9 atoms): 552 to 605 s each on 16 vCPUs (AMD EPYC).", "r²SCAN+rVV10 single points of the layers, together and alone, in VASP, 2 runs (9 atoms): 262 to 363 s each on 16 vCPUs (AMD EPYC).", "HSE06-D3(BJ) single point in VASP, 2 runs (9 atoms): 1,138 to 1,292 s each on 32 vCPUs (AMD EPYC, Intel Xeon)."]}